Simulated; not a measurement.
{"material": "I4₁md TaP(001) on Fm-3m ScN(100)", "family": "metals on semiconductors and insulators", "design": {"substrate": "ScN", "film": "TaP", "fit": 1}, "method": "One abrupt interface between two stoichiometric slabs in vacuum, at 0 K, with the film strained to the substrate. The bulk runs that line the slabs up are on that build too, but HSE06's edges are from an earlier one, and keep the places that they have there against the middle of r²SCAN+rVV10's gap. Indices are on the axes of each space group's standard setting. Each crystal was relaxed beforehand in r²SCAN+rVV10 in VASP. The learned potential PET-MAD ranked its faces and endings, and with D3 chose the arrangement, and but for magnetic metals and some other magnets set the film's thinning and inner displacements and each slab's far face, which DFT holds as they are. On earlier builds of our DFT code (PAW, 480 eV, dipole correction), r²SCAN+rVV10 first relaxed up to 6 Å on each side of the interface, and the same atoms of each slab alone, for up to three pairs of endings. The reported pair is the one that then had the highest work of separation less the cost of its two cuts, which is the potential's less what the bare slabs gain in DFT. The (001) of TaP is cut with its metal outermost. Wherever its bare slab's outer plane isn't yet wholly of P, the method starts that slab again with its outer bilayer slid and turned over, so that each Ta lies over an atom of P in the next bilayer, and each P over one of Ta. The film is then joined to the substrate again. PET-MAD, with D3, tries 48 placings of the two relaxed slabs as rigid bodies, and r²SCAN+rVV10 relaxes the best. That cell ends 2.12 J/m² above the first, so the first is reported. In the reported joined cell, TaP's outer plane is still wholly of Ta. The other bare slab is the search's own, and may not be its lowest. Band edges are those of the unstrained bulk crystals in HSE06, plus any spin–orbit shift, lined up by the atoms' potentials in each slab's middle, and followed to the interface along any field there.", "check_against_measurements": {"summary": "The barriers were compared with published measurements on 249 pairs, whatever face was measured and with a pair's two barriers related by its measured gap, and were 0.45 eV off for electrons and 0.53 for holes (root mean square), with the largest misses on wide gaps. Their differences between two substrates under one metal beat predicting none, though for electrons only narrowly without the gaps of over 5 eV, but those between two metals on one substrate didn't: they were 0.44 eV off against 0.38, though 70% of those measured at 0.2 eV or more had the right sign. The works were compared with those of 62 pairs, mostly from liquid drops on ceramics or glass and then raised by 28% (the median by which the solid metals' calculated surface energies exceed their liquids' measured surface tensions), and were 0.76 J/m² too high on average, most of all on nitrides, SiC and diamond, and their differences were worse than predicting none (1.04 against 0.54 J/m²). The dipole is unchecked. Where two metals' barriers were calculated to differ by 0.65 eV or more, the measured difference was typically a third of that, so a ranking of metals is the calculation's, and may not hold in real contacts. The 25 electron barriers that were calculated at 0.6 eV or less, with 1.5 eV or more for holes, were 0.5 eV too low on average. About a fifth of the library was added after this comparison: most of its magnets, ordered alloys and semimetals, every crystal of over 24 atoms, and those with Pr, Nd or a noble gas. Eleven electron barriers with those metals, seven of them Cr's, were then 0.77 eV off, or 0.43 without Cr on BN, which was 2.2 eV too low. Three more were stopped unfinished.", "properties": {"electron barrier": {"bar": "missed, with an error in a change of substrate of 0.63 eV, against a bar of 0.40 and 1.31 for predicting no change", "least_change_taken_as_resolved": "0.65 eV"}, "hole barrier": {"bar": "missed, with an error in a change of substrate of 0.80 eV, against a bar of 0.40 and 1.71 for predicting no change", "least_change_taken_as_resolved": "0.8 eV"}}, "failed": {"a barrier's change between two metals on one substrate": "an error of 0.44 eV, against a bar of 0.40 and 0.38 for predicting no change", "work of separation": "an error in a change of 1.04 J/m², against a bar of 0.45 and 0.54 for predicting no change"}}, "known_limit": "Against measurements of liquid metals on crystals with a gap, this method's works of separation did worse than predicting no change. They are those of ideal, clean faces, and can be many times the measured ones, above all on diamond, SiC and nitrides. Our DFT code often warns that a k-mesh, which is shifted off Γ, lacks the crystal's symmetry. For 107 bulk crystals with that warning, the HSE06 gaps were within 0.1 eV of VASP's. Its effect on the slabs is untested.", "warnings": ["Nothing tests how far the two crystals would react in time, or whether this interface could be grown. Other faces, endings or oxygen contents can give very different values."], "caution": "Some of these results are doubtful; see the notes after them.", "substrate": {"formula": "ScN", "space_group": "Fm-3m", "lattice_lengths_A": [4.503, 4.503, 4.503], "face": "(100)", "cells_in_the_ending": 1, "outer_planes_before_relaxing": "ScN, ScN at 2.3 Å", "on_the_relaxed_bare_face": "each element's outermost atom lies at a depth of 0.0 Å for N and 0.0 Å for Sc", "hse06_gap_eV": 0.92, "r2scan_rvv10_gap_without_spin_orbit_coupling_eV": 0.32, "spin_orbit_coupling_included": false, "bare_ionisation_energy_eV": 4.14, "bare_electron_affinity_eV": 3.21}, "film": {"formula": "TaP", "space_group": "I4_1md", "lattice_lengths_A": [3.318, 3.318, 11.35], "face": "(001)", "cells_in_the_ending": 1, "outer_planes_before_relaxing": "Ta, P at 0.9 Å, Ta at 2.8 Å", "on_the_relaxed_bare_face": "each element's outermost atom lies at a depth of 0.0 Å for P and 1.0 Å for Ta", "note": "The lattice lengths are the unstrained crystal's, and the bare levels the strained film's.", "bare_work_function_eV": 4.46}, "fit": "1 cell of TaP(001) on 1 of ScN(100), with [100] along [011], in 10.1 Å² and 30 atoms; the film is strained by −4.0% and −4.0% in the plane and +4.0% along its normal", "values": {"electron_barrier_eV": 0.24, "hole_barrier_eV": 0.69, "work_of_separation_J_per_m2": 2.95, "shortest_distance_across_A": 2.09, "interface_dipole_eV": 1.01}, "standard_errors": {"electron_barrier_eV": 0.2, "hole_barrier_eV": 0.2, "interface_dipole_eV": 0.2}, "definitions": {"electron_barrier_eV": "The substrate's conduction edge less the Fermi level.", "hole_barrier_eV": "The Fermi level less the substrate's valence edge.", "work_of_separation_J_per_m2": "The energy to part the interface into two relaxed slabs, with the film still strained.", "shortest_distance_across_A": "The shortest distance between an atom of the substrate and one of the film.", "interface_dipole_eV": "How far joining raises the film's levels against the substrate's, from where a common vacuum level puts them.", "standard_errors": "Rough allowances for tied endings, a field in a slab, charge in r²SCAN's bands or a semimetal's gap on the k-mesh. They aren't statistical, and leave out the method's own error."}, "search": ["the learned potential PET-MAD, with D3's dispersion, relaxed 32 placings, and has a work of separation of 5.08 J/m² for this one, against its own bare slabs", "ScN ends, before relaxing and in one cell of its face, in ScN, ScN at 2.3 Å", "TaP ends, before relaxing and in one cell of its face, in Ta, P at 0.9 Å, Ta at 2.8 Å"], "other_endings": [], "bonding": "shortest distance across 2.09 Å (Ta–N, the film's atom first); contacts within 1.17 times their covalent radii and 0.7 Å of both atoms' shortest: Ta–N 9.9 per nm² at 2.09 Å, P–Sc 9.9 per nm² at 3.11 Å", "structure": {"cell_A": [[3.184, 0.0, 0.0], [0.0, 3.184, 0.0], [0.0, 0.0, 48.0]], "symbols": "Sc N Sc N Sc N Sc N Sc N Sc N Sc N Sc N Sc N Sc N P Ta P Ta P Ta P Ta P Ta", "substrate_atoms": 20, "positions_from_the_learned_potential_A": [[1.59, 1.59, 6.6], [0.0, 3.18, 6.57], [0.0, 0.0, 8.77], [1.59, 1.59, 8.76], [1.59, 1.59, 10.99], [0.0, 0.0, 10.99], [0.0, 0.0, 13.24], [1.59, 1.59, 13.24], [1.59, 1.59, 15.5], [0.0, 0.0, 15.5], [0.0, 3.18, 17.75], [1.59, 1.59, 17.75], [1.59, 1.59, 20.0], [0.0, 3.18, 20.0], [3.18, 3.18, 22.21], [1.59, 1.59, 22.22], [1.59, 1.59, 24.42], [0.0, 0.0, 24.45], [0.0, 0.0, 26.61], [1.59, 1.59, 26.65], [0.01, 3.18, 41.43], [1.61, 1.59, 40.42], [0.01, 1.59, 38.47], [1.6, 3.18, 37.45], [1.6, 1.59, 35.54], [0.01, 0.0, 34.51], [1.6, 0.0, 32.6], [0.01, 1.59, 31.6], [0.0, 0.0, 29.68], [1.59, 1.59, 28.76]], "relaxed_positions_A": [[1.59, 1.59, 6.6], [0.0, 3.18, 6.57], [0.0, 0.0, 8.77], [1.59, 1.59, 8.76], [1.59, 1.59, 10.99], [0.0, 0.0, 10.99], [0.0, 0.0, 13.24], [1.59, 1.59, 13.24], [1.59, 1.59, 15.5], [0.0, 0.0, 15.5], [0.0, 3.18, 17.75], [1.59, 1.59, 17.75], [1.59, 1.59, 20.0], [0.0, 3.18, 20.0], [3.18, 3.18, 22.22], [1.59, 1.59, 22.24], [1.59, 1.59, 24.45], [0.0, 0.0, 24.48], [0.0, 0.0, 26.65], [1.59, 1.59, 26.71], [0.01, 3.18, 41.56], [1.6, 1.59, 40.55], [0.01, 1.59, 38.6], [1.6, 3.18, 37.58], [1.6, 1.59, 35.67], [0.0, 0.0, 34.64], [1.59, 0.0, 32.72], [0.0, 1.59, 31.69], [0.0, 0.0, 29.75], [1.59, 1.59, 28.8]], "largest_force_eV_per_A": 0.014}, "notes_on_the_results": {"warnings": ["The Fermi level has reached r²SCAN's own conduction band, whose carriers hold it back, so the barriers are less sure. The edges are read just behind the relaxed atoms.", "TaP has few states at its Fermi level, which its faces, strain or doping can therefore move, and it's calculated without spin–orbit coupling.", "Alone, the slab of TaP has rearranged, moving an atom of Ta by 2.0 Å. Its bare levels are that slab's, and the work is measured against it.", "The new slab is one more start, and not a search of the face's reconstructions, and the second joined cell is one more placing. A lower joined cell would have a higher work, and could have another line-up and dipole. The comparison with measurements had each search's own bare slabs and joined cell, so it doesn't test a work that is found this way."]}, "run_times": ["structure search with the learned potential PET-MAD and D3 (30 atoms): 77 s on 16 vCPUs (AMD EPYC).", "r²SCAN+rVV10 potentials and edges of a bulk crystal in our DFT code (2 atoms): 3 s on 16 vCPUs (AMD EPYC).", "HSE06 band edges of a bulk crystal in our DFT code (2 atoms): 4 s on 16 vCPUs (AMD EPYC).", "r²SCAN+rVV10 relaxation of a slab in our DFT code, 3 runs (10 to 30 atoms): 23 to 55 s each on 16 vCPUs (AMD EPYC).", "r²SCAN+rVV10 single point of a slab in our DFT code, 3 runs (10 to 30 atoms): 23 to 112 s each on 16 vCPUs (AMD EPYC).", "r²SCAN+rVV10 single point of a slab in our DFT code, 2 runs (30 atoms): 105 to 157 s each on 16 vCPUs (AMD EPYC).", "r²SCAN+rVV10 single point of a slab in our DFT code, 3 runs (10 to 20 atoms): 37 to 88 s each on 8 vCPUs (AMD EPYC, Intel Xeon).", "potentials and band edges of a bulk crystal in our DFT code, in r²SCAN+rVV10 (2 atoms): 6 s on 16 vCPUs (Intel Xeon).", "r²SCAN+rVV10 relaxation of a slab in our DFT code, 2 runs (10 to 30 atoms): 62 to 75 s each on 8 vCPUs (AMD EPYC, Intel Xeon).", "search of a film's placings with the learned potential PET-MAD and D3 (30 atoms): 27 s on 16 vCPUs (Intel Xeon).", "HSE06 band edges of ScN, at listed points and over the zone, in our DFT code (2 atoms): 10 s on 16 vCPUs (AMD EPYC)."]}